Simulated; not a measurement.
{"formula": "Sc2TeS", "space_group": "P6_3/mmc", "property": "plasma frequency and Fermi velocity", "method": {"name": "r²SCAN", "program": "The DFT code and BoltzTraP2 26.3.1", "known_error": "In our tests on 28 metals, its plasma frequencies missed the measured ones by 13% in the median and were mostly too high, most of all in the magnets Fe and FeSn, at 1.7 and 2.6 times the measured."}, "notes": ["BoltzTraP2 interpolated the bands from 1664 irreducible k-points. The sums over the Fermi surface are at 300 K, without spin–orbit coupling. The plasma frequency is Drude's, unscreened. All electrons are taken to have one mean free path λ, which isn't calculated. Correlations that make electrons heavier are left out."], "caution": "The crystal's structure or ground state is in some doubt; see the notes after the results.", "values": {"plasma_frequency_eV": 2.16, "rms_fermi_velocity_1e5_m_per_s": 3.56, "resistivity_times_mean_free_path_1e-16_ohm_m2": 44.1, "lowest_plasma_frequency_eV": 1.52, "highest_plasma_frequency_eV": 2.42, "resistivity_times_mean_free_path_along_best_axis_1e-16_ohm_m2": 35.9, "resistivity_times_mean_free_path_along_worst_axis_1e-16_ohm_m2": 80.2}, "structure": {"cell": {"a": 3.851, "c": 13.104}, "sites": [["Sc", "4f", "1/3", "2/3", 0.6012], ["Te", "2c", "1/3", "2/3", 0.25], ["S", "2a", 0, 0, 0]], "relaxed_in": "r²SCAN", "starting_structure": "a guess, made by putting other elements into another crystal's structure, and relaxing or resizing it with learned potentials"}, "ground_state": {"method": "r²SCAN", "program": "dft", "energy_above_hull_meV_per_atom": 0, "magnetic_order": "none"}, "notes_on_the_results": {"notes": ["The plasma frequency is 2.42 eV in the ab plane and 1.52 along c, with a root mean square of 2.16.", "The resistivity times λ is 35.9 × 10⁻¹⁶ Ω m² in the ab plane and 80.2 along c, with a harmonic mean of 44.1.", "The remaining notes are on the crystal's structure and ground state.", "Learned potentials relaxed some other structures of this formula and put them higher, and DFT didn't calculate them, so one may still be lower."]}, "run_times": {"this_property": ["r²SCAN single point with band energies, 2 runs (8 atoms, 300 k-points): 13 s (bands at 57 k-points) and 16 s (bands at 99 k-points) on 4 vCPUs (AMD EPYC).", "r²SCAN single point with band energies, 7 runs (8 atoms, 300 k-points): from 9 s (bands at 320 k-points) to 30 s (bands at 1,664 k-points) on 16 vCPUs (AMD EPYC), summing to 93 s.", "BoltzTraP2, band interpolation and Boltzmann transport, 5 runs (8 atoms, 6 bands): from 3 s (57 irreducible k-points) to 23 s (1,664 irreducible k-points) on 4 vCPUs (AMD EPYC), summing to 41 s.", "Together these used 29 vCPU-minutes."]}}